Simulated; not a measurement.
{"formula": "Mg3HgO4", "space_group": "Cmmm", "property": "infrared spectrum", "method": {"name": "r²SCAN, from the harmonic vibrations at Γ and the Born charges", "program": "dft", "known_error": "In our tests of r²SCAN on 200 measured infrared and Raman lines of 41 crystals, half of the frequencies were within 1.6% and nine in ten within 7%, soft ones worst, but no intensity was compared with a measurement."}, "notes": ["By symmetry, the optical modes are 2Ag + 2B1g + B2g + B3g, seen in Raman spectra alone; 4B1u + 5B2u + 5B3u, seen in infrared spectra alone; and Au, seen in neither.", "Only a few kinds of bond are examined in naming a mode's motion, so it may also stretch others.", "The lines are at their harmonic, transverse frequencies. Stability away from Γ wasn't calculated. Intensities are areas, averaged over directions and for a mole of the formula as it's written. A relative one has the largest as 100, and is null where symmetry forbids the line. Brackets give the direction of the field that is absorbed. Only the main shares of the kinetic energy are given.", "The values leave out spin–orbit coupling.", "The remaining notes are on the crystal's structure and ground state.", "The gap in r²SCAN is typically 20 to 30% too narrow, by our tests."], "values": {"infrared_active_lines": 14, "strongest_line_cm-1": 249, "its_intensity_km_per_mol": 1074, "total_intensity_km_per_mol": 5418, "highest_polar_longitudinal_frequency_cm-1": 639, "lines": [{"frequency_cm-1": 100, "symmetry": "B1u (∥ c)", "relative_intensity": 10, "raman_active": false, "kinetic_energy": "Hg 40%, O 33%, Mg 27%"}, {"frequency_cm-1": 135, "symmetry": "B3u (∥ a)", "relative_intensity": 3, "raman_active": false, "kinetic_energy": "Mg 41%, Hg 33%, O 26%"}, {"frequency_cm-1": 144, "symmetry": "B2u (∥ b)", "relative_intensity": 12, "raman_active": false, "kinetic_energy": "Hg 34%, O 34%, Mg 32%"}, {"frequency_cm-1": 187, "symmetry": "B1g", "relative_intensity": null, "raman_active": true, "kinetic_energy": "O 100%", "motion": "stretches Mg–O"}, {"frequency_cm-1": 192, "symmetry": "Au", "relative_intensity": null, "raman_active": false, "kinetic_energy": "Mg 100%"}, {"frequency_cm-1": 227, "symmetry": "B3g", "relative_intensity": null, "raman_active": true, "kinetic_energy": "O 100%", "motion": "stretches Mg–O"}, {"frequency_cm-1": 234, "symmetry": "B3u (∥ a)", "relative_intensity": 24, "raman_active": false, "kinetic_energy": "Mg 63%, O 36%"}, {"frequency_cm-1": 239, "symmetry": "B3u (∥ a)", "relative_intensity": 69, "raman_active": false, "kinetic_energy": "Mg 73%, O 27%", "motion": "stretches Mg–O"}, {"frequency_cm-1": 239, "symmetry": "B1u (∥ c)", "relative_intensity": 65, "raman_active": false, "kinetic_energy": "Mg 78%, O 22%", "motion": "stretches Mg–O"}, {"frequency_cm-1": 249, "symmetry": "B2u (∥ b)", "relative_intensity": 100, "raman_active": false, "kinetic_energy": "Mg 55%, O 44%", "motion": "stretches Mg–O"}, {"frequency_cm-1": 282, "symmetry": "B1u (∥ c)", "relative_intensity": 25, "raman_active": false, "kinetic_energy": "O 56%, Mg 43%"}, {"frequency_cm-1": 305, "symmetry": "B2g", "relative_intensity": null, "raman_active": true, "kinetic_energy": "O 100%"}, {"frequency_cm-1": 323, "symmetry": "B2u (∥ b)", "relative_intensity": 0, "raman_active": false, "kinetic_energy": "Mg 91%"}, {"frequency_cm-1": 343, "symmetry": "Ag", "relative_intensity": null, "raman_active": true, "kinetic_energy": "O 100%"}, {"frequency_cm-1": 407, "symmetry": "B3u (∥ a)", "relative_intensity": 3, "raman_active": false, "kinetic_energy": "O 52%, Mg 41%"}, {"frequency_cm-1": 430, "symmetry": "B1u (∥ c)", "relative_intensity": 63, "raman_active": false, "kinetic_energy": "O 70%, Mg 30%", "motion": "stretches Mg–O"}, {"frequency_cm-1": 435, "symmetry": "B3u (∥ a)", "relative_intensity": 72, "raman_active": false, "kinetic_energy": "Mg 59%, O 41%", "motion": "stretches Mg–O"}, {"frequency_cm-1": 444, "symmetry": "B2u (∥ b)", "relative_intensity": 33, "raman_active": false, "kinetic_energy": "Mg 93%"}, {"frequency_cm-1": 449, "symmetry": "B1g", "relative_intensity": null, "raman_active": true, "kinetic_energy": "O 100%", "motion": "stretches Mg–O"}, {"frequency_cm-1": 515, "symmetry": "B2u (∥ b)", "relative_intensity": 26, "raman_active": false, "kinetic_energy": "O 92%"}, {"frequency_cm-1": 579, "symmetry": "Ag", "relative_intensity": null, "raman_active": true, "kinetic_energy": "O 100%"}]}, "structure": {"cell": {"a": 6.297, "b": 8.805, "c": 3.1}, "sites": [["Mg", "2a", 0, 0, 0], ["Mg", "4f", 0.25, 0.25, 0.5], ["Hg", "2b", 0.5, 0, 0], ["O", "4h", 0.2184, 0, 0.5], ["O", "4i", 0, 0.2371, 0]], "relaxed_in": "r²SCAN", "starting_structure": "a guess, made by putting other elements into a known structure and scaling its cell"}, "ground_state": {"method": "r²SCAN", "program": "dft", "energy_above_hull_meV_per_atom": 171, "magnetic_order": "none"}, "notes_on_the_results": {"notes": ["The Born charges, as means over directions and each element's atoms, are 2.17 for Mg, 2.35 for Hg and −2.21 for O. A line's dipole needn't follow from the mean Born charges, since their principal values run from 1.74 to 2.51 for Mg."]}, "run_times": {"this_property": ["r²SCAN DFPT Γ-point phonons, permittivity and Born charges with their ground state (8 atoms, 180 k-points, further k-points of its own for the field's response): 21 s on 16 vCPUs (AMD EPYC)."]}}